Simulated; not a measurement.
{"property": "migration barrier, by several methods", "host": "InP", "host_structure": "zinc-blende", "defect": "interstitial Mg", "charge": 2, "unpaired_electrons": 0, "definition": "The highest point of the lowest path that was found on which the guest can travel without end in at least one direction, counted from the defect's lowest form (a form is a relaxed local minimum), at a fixed charge and spin. As for diffusion in equilibrium, the path needn't pass through that form, though a guest that starts there has to get out of it first. The guest may take a host atom's site while that atom stays beside it (within 3.3 Å for the lowest form, unless the path has a lower one, and about 4.7 Å on the way, or 0.3 Å more in the larger cell). It leaves out the energy to form the defect, and any trapping at others. That path is r²SCAN's, for travel in all three dimensions. Only this charge was tried. It needn't be the stable one at a given Fermi level.", "in_every_method": "The structures are r²SCAN's, in fixed supercells on the host's r²SCAN lattice, and the other methods' values are at those. A method shares the doubts of those that it builds on. There is no zero-point, thermal or spin–orbit term, and the two functionals have no added dispersion term. The values are for supercells with no spin polarisation, and a state with opposite moments on two parts of the defect can be lower. A charged cell has a uniform background, and no correction, which would nearly cancel in a barrier.", "check_against_measurements": "The measured barriers were of guests and vacancies, mostly in silicon, all under 2.1 eV, and none of a halogen. RPA+ and CCSD(T) came no nearer than r²SCAN. The search can miss a lower form or path, which no later method would mend, and a measured barrier can include trapping or be along a harder direction.", "methods": [{"method": "r²SCAN", "program": "dft", "how": "Plane-wave PAW DFT, on the host's r²SCAN lattice, with the supercell fixed and all atoms free. Forms were relaxed from many starts and joined by climbing-image elastic bands, in r²SCAN at 420 eV, in 64 sites with 2×2×2 k-points. The search then went on from its low forms and hops in 216 sites with one mean-value k-point. In all it took 39 relaxations and 10 bands in r²SCAN. r²SCAN's barrier is from single points on the deciding structures, at 520 eV with 2×2×2 k-points. Those runs were made earlier, and aren't among the times below.", "known_error": "It missed 20 measured barriers in covalent semiconductors by 0.11 eV on average (at worst 0.75 too low).", "barrier_eV": 1.01}, {"method": "HSE06", "program": "dft", "how": "r²SCAN's value, plus the change from r²SCAN to HSE06 in self-consistent single points, in 64 sites at 520 eV with 2×2×2 k-points.", "known_error": "It missed 20 measured barriers in covalent semiconductors by 0.14 eV on average (at worst 0.76 too low).", "barrier_eV": 1.02}, {"method": "RPA+ on r²SCAN's orbitals", "program": "dft", "how": "r²SCAN's value, plus the change from r²SCAN to exact exchange with random-phase correlation and a local short-range correction, evaluated once on r²SCAN's orbitals. That is for the whole cell of 64 sites at 500 eV, without the cores' correlation, at the one k-point (½, ½, 0).", "known_error": "It missed 19 measured barriers in covalent semiconductors by 0.11 eV on average (at worst 0.78 too low). Another k-point moved its change by up to 0.24 eV in a test with a small gap, and by 0.03 or less in four others.", "barrier_eV": 1.0, "each_run_with_its_scf": ["20.2 minutes on 32 vCPUs, with 20 GiB", "20.1 minutes on 32 vCPUs, with 20 GiB"]}, {"method": "RPA+ on HSE06's orbitals", "program": "dft", "how": "HSE06's value, plus the change from HSE06 to exact exchange with random-phase correlation and a local short-range correction, evaluated once on HSE06's orbitals. That is for the whole cell of 64 sites at 500 eV, without the cores' correlation, at the one k-point (½, ½, 0).", "known_error": "It missed 20 measured barriers in covalent semiconductors by 0.11 eV on average (at worst 0.77 too low). Other k-points moved its change by up to 0.05 eV in five hops in Si and Ge.", "barrier_eV": 1.0, "each_run_with_its_scf": ["26.8 minutes on 32 vCPUs, with 27 GiB", "27.3 minutes on 32 vCPUs, with 28 GiB"]}, {"method": "CCSD(T) embedded in RPA+", "program": "dft", "how": "The value in RPA+ on HSE06's orbitals, plus the change when coupled cluster with singles, doubles and perturbative triples replaces it for 70 electrons on and around 1 Mg, 4 P and 3 In, in the same cell and at the same k-point. It keeps about 8 to 11 virtual natural orbitals for each occupied one, with an MP2 correction for more. The rest of the crystal stays in RPA+.", "known_error": "It missed 20 measured barriers in covalent semiconductors by 0.11 eV on average (at worst 0.73 too low). A larger region or more virtual orbitals moved it by up to 0.03 eV in five simple closed-shell hops.", "doubts": ["Some of these results are doubtful; see the notes after them."], "barrier_eV": 0.98, "each_run_with_its_scf_and_rpa": ["101.8 minutes on 60 vCPUs, with 56 GiB", "67.1 minutes on 60 vCPUs, with 56 GiB"], "notes_on_the_results": {"doubts": ["The region's orbitals weren't clearly set apart from the rest in both structures, so the two regions may not be alike."]}}], "warnings_in_those_runs": {"correlation_precision": "With these settings, the correlated method runs partly below double precision."}, "structures": {"about": "r²SCAN's places in the smaller cell, in Å, of the atoms near the change, at the minimum and then at the saddle, where like atoms are paired by nearness. The saddle needn't lie beside the minimum, so the arrows needn't show a single hop, and an atom's periodic image may be nearer to the guest than the place that is shown. A star marks CCSD(T)'s region.", "unit_cell_ang": [[5.907, 0.0, 0.0], [0.0, 5.907, 0.0], [0.0, 0.0, 5.907]], "supercell_ang": [[0.0, 0.0, 11.814], [11.814, 0.0, 0.0], [0.0, 11.814, 0.0]], "atoms": ["Mg* 0.00 0.00 0.00 → 0.87 0.87 -0.87", "P* 1.47 1.47 1.47 → 1.49 1.49 1.46", "P* -1.46 1.46 -1.47 → -1.46 1.49 -1.49", "P* 1.47 -1.47 -1.46 → 1.49 -1.46 -1.49", "P* -1.47 -1.46 1.47 → -1.47 -1.47 1.47", "In* 0.00 3.10 -0.01 → -0.13 3.26 0.13", "In* 0.00 -0.01 -3.10 → -0.13 -0.13 -3.26", "In* 3.10 0.00 0.01 → 3.26 -0.13 0.13", "In -3.10 0.00 0.00 → -2.96 -0.01 0.01", "In -0.01 0.00 3.10 → -0.01 -0.01 2.96", "In 0.00 -3.11 0.01 → -0.01 -2.96 0.01"]}, "run_times": ["r²SCAN single point, in the DFT code, 2 runs (65 atoms): 23 to 28 s each on 16 vCPUs (AMD EPYC).", "HSE06 single point, in the DFT code, 2 runs (65 atoms): 179 to 190 s each on 16 vCPUs (AMD EPYC).", "RPA+ single point on r²SCAN's orbitals, in the DFT code, 2 runs (65 atoms): 1,208 to 1,212 s each on 32 vCPUs (AMD EPYC).", "RPA+ single point on HSE06's orbitals, in the DFT code, 2 runs (65 atoms): 1,607 to 1,638 s each on 32 vCPUs (AMD EPYC).", "CCSD(T) within RPA+ single point on HSE06's orbitals, in the DFT code, with no result, 2 runs (65 atoms): 2,604 to 2,770 s each on 32 vCPUs (AMD EPYC).", "CCSD(T) within RPA+ single point on HSE06's orbitals, in the DFT code, 2 runs (65 atoms): 4,027 to 6,112 s each on 60 vCPUs (Intel Xeon)."]}